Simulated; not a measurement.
{"series": "Adsorption of W(NtBu)2(NMe2)2 on β-Si₃N₄(0001)", "what_changes": "how the surface is ended", "about": "These values are gathered from the members' own records, and the series may have further members that aren't given here. A pair of members is compared in the methods that have both. The methods disagree on it if two put it in opposite orders, each by more than any stated margin, and it's otherwise too close to tell if one is within that margin. Signs are counted likewise. A percentage is null where the mean size is within the margin. Agreement between methods doesn't show that they're right.", "quantities": [{"quantity": "adsorption energy, in eV", "methods_and_checks": ["Plane-wave PAW DFT, with one adsorbate in a periodic slab's cell. A learned potential proposed the poses, r²SCAN+rVV10 relaxed the best, and the other functionals took its lowest structure, which they relaxed again on metals and left as it was elsewhere, so another form may be lower in them. Each value is for the lowest structure found in which the adsorbate stays whole, counted from the clean slab and the free adsorbate, and is negative for binding. A member that reacted in every start, or in effect in its lowest structure, is missing. Reactions weren't searched for and no barrier was calculated, so a member with no remark on a lower product may be only metastable too. Members can also differ in their cell, as each one's coverage shows, and unlike surfaces in their slab's thickness and in how fully they're ended."], "members": [{"member": "bare β-Si₃N₄(0001)", "note": "0.7 per nm²; N bonded to the surface's Si at 1.73 Å, with 1 W–N bond much stretched; counted from a metastable form of the clean slab; its class is unchecked against measurements; its own record has a doubt", "r²SCAN+rVV10": -5.75, "rev-vdW-DF2": -5.14, "RPBE-D3": -4.68, "HSE06-D3": -5.99, "ωB97M-V": -6.11}, {"member": "β-Si₃N₄(0001) with 6.0 F and 6.0 NH per nm²", "note": "0.7 per nm²; no bond to the surface; its class is unchecked against measurements", "r²SCAN+rVV10": -0.77, "rev-vdW-DF2": -0.63, "RPBE-D3": -0.74, "HSE06-D3": -0.86, "ωB97M-V": -0.84}, {"member": "β-Si₃N₄(0001) with 6.0 NH₂ and 6.0 NH per nm²", "note": "0.7 per nm²; no bond to the surface; its class is unchecked against measurements", "r²SCAN+rVV10": -0.83, "rev-vdW-DF2": -0.68, "RPBE-D3": -0.87, "HSE06-D3": -0.91, "ωB97M-V": -0.9}, {"member": "β-Si₃N₄(0001) with 6.0 OH and 6.0 NH per nm²", "note": "0.7 per nm²; hydrogen-bonded; counted from a metastable form of the clean slab; its class is unchecked against measurements", "r²SCAN+rVV10": -1.06, "rev-vdW-DF2": -0.88, "RPBE-D3": -0.99, "HSE06-D3": -1.09, "ωB97M-V": -1.04}], "agreement": {"margin": 0.05, "all methods": {"on_each_member's_sign": {"agree": 4, "disagree": 0}, "on_each_pair's_order": {"agree": 5, "disagree": 0, "too_close_to_tell": 1}}, "rev-vdW-DF2 against r²SCAN+rVV10": {"on_each_member's_sign": {"agree": 4, "disagree": 0}, "on_each_pair's_order": {"agree": 5, "disagree": 0, "too_close_to_tell": 1}, "mean_difference": 0.27, "mean_absolute_difference_as_percent_of_the_mean_size": 12.8, "mean_absolute_difference_in_changes_between_members_as_percent_of_their_mean_size": 9.5}, "RPBE-D3 against r²SCAN+rVV10": {"on_each_member's_sign": {"agree": 4, "disagree": 0}, "on_each_pair's_order": {"agree": 6, "disagree": 0}, "mean_difference": 0.283, "mean_absolute_difference_as_percent_of_the_mean_size": 14.4, "mean_absolute_difference_in_changes_between_members_as_percent_of_their_mean_size": 22.2}, "HSE06-D3 against r²SCAN+rVV10": {"on_each_member's_sign": {"agree": 4, "disagree": 0}, "on_each_pair's_order": {"agree": 5, "disagree": 0, "too_close_to_tell": 1}, "mean_difference": -0.11, "mean_absolute_difference_as_percent_of_the_mean_size": 5.2, "mean_absolute_difference_in_changes_between_members_as_percent_of_their_mean_size": 4.2}, "ωB97M-V against r²SCAN+rVV10": {"on_each_member's_sign": {"agree": 4, "disagree": 0}, "on_each_pair's_order": {"agree": 6, "disagree": 0}, "mean_difference": -0.12, "mean_absolute_difference_as_percent_of_the_mean_size": 6.2, "mean_absolute_difference_in_changes_between_members_as_percent_of_their_mean_size": 7.5}}}]}